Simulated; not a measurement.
{"series": "Solutes and the host's own atoms diffusing along the Σ3 (111)[1-10] symmetric tilt boundary of Cu (fcc)", "what_changes": "the moving element", "about": "These values are gathered from the members' own records, and the series may have further members that aren't given here. A pair of members is compared in the methods that have both. The methods disagree on it if two put it in opposite orders, each by more than any stated margin, and it's otherwise too close to tell if one is within that margin. Signs are counted likewise. A percentage is null where the mean size is within the margin. Agreement between methods doesn't show that they're right.", "quantities": [{"quantity": "activation energy in the easiest direction, in eV", "methods_and_checks": [{"for": ["H", "Li", "Be", "B", "C", "N", "O", "F", "Na", "Mg", "Al", "Si", "P", "S", "Cl", "Ar", "Ca", "Sc", "Ti", "V", "Ni", "Cu's own atoms", "Zn", "Ga", "Ge", "As", "Se", "Br", "Y", "Zr", "Nb", "Mo", "Ru", "Rh", "Pd", "Ag", "In", "Sb", "Te", "La", "Hf", "Ta", "W", "Re", "Ir", "Pt", "Au", "Pb", "Bi"], "about": "r²SCAN forms and saddles in the DFT code, from a learned potential's search, with the other methods as single points on those structures, scaled to their own lattices. They're at 0 K, with one defect in a small periodic cell. Each activation energy counts from the lowest state in its own cell, so a boundary that binds the mover can have a higher one than the crystal and still carry more. H, B, C, N and O were made to travel only as interstitials. This sort missed its lab check, of activation energies in metals. Differences between guests in one metal were off by 0.41 eV, or 148% of their measured size. Differences between metals' self-diffusion were off by 0.50 eV, or 54% of their measured size. Most guests' measurements are of the triple product, which includes segregation, and were compared with the route's top over the guest in the perfect crystal. The median of three of our higher-energy boundaries stood for a polycrystal. Each was taken in its easiest direction, though a real polycrystal needs the harder ones too."}, {"for": ["Cr", "Mn", "Fe", "Co"], "about": "r²SCAN forms and saddles in the DFT code, from a learned potential's search, with the other methods as single points on those structures, scaled to their own lattices. They're at 0 K, with one defect in a small periodic cell. Each activation energy counts from the lowest state in its own cell, so a boundary that binds the mover can have a higher one than the crystal and still carry more. H, B, C, N and O were made to travel only as interstitials. This sort missed its lab check, of activation energies in metals. Differences between guests in one metal were off by 0.41 eV, or 148% of their measured size. Differences between metals' self-diffusion were off by 0.50 eV, or 54% of their measured size. Most guests' measurements are of the triple product, which includes segregation, and were compared with the route's top over the guest in the perfect crystal. The median of three of our higher-energy boundaries stood for a polycrystal. Each was taken in its easiest direction, though a real polycrystal needs the harder ones too."}], "members": [{"member": "H", "r²SCAN": 0.36, "PBEsol": 0.4, "RPBE": 0.31}, {"member": "Li", "r²SCAN": 1.85, "PBEsol": 1.96, "RPBE": 1.58}, {"member": "Be", "r²SCAN": 1.77, "PBEsol": 1.86, "RPBE": 1.55}, {"member": "B", "r²SCAN": 0.73, "PBEsol": 0.75, "RPBE": 0.69}, {"member": "C", "r²SCAN": 0.97, "PBEsol": 1.01, "RPBE": 0.9}, {"member": "N", "r²SCAN": 1.08, "PBEsol": 1.1, "RPBE": 0.95}, {"member": "O", "r²SCAN": 0.65, "PBEsol": 0.63, "RPBE": 0.52}, {"member": "F", "r²SCAN": 1.08, "PBEsol": 1.18, "RPBE": 1.02}, {"member": "Na", "r²SCAN": 1.55, "PBEsol": 1.67, "RPBE": 1.31}, {"member": "Mg", "r²SCAN": 1.76, "PBEsol": 1.85, "RPBE": 1.51}, {"member": "Al", "r²SCAN": 1.9, "PBEsol": 1.99, "RPBE": 1.64}, {"member": "Si", "r²SCAN": 1.79, "PBEsol": 1.88, "RPBE": 1.53}, {"member": "P", "r²SCAN": 1.48, "PBEsol": 1.61, "RPBE": 1.28}, {"member": "S", "r²SCAN": 1.47, "PBEsol": 1.61, "RPBE": 1.27}, {"member": "Cl", "r²SCAN": 1.36, "PBEsol": 1.53, "RPBE": 1.17}, {"member": "Ar", "r²SCAN": 1.27, "PBEsol": 1.36, "RPBE": 1.11}, {"member": "Ca", "r²SCAN": 1.26, "PBEsol": 1.38, "RPBE": 1.07}, {"member": "Sc", "r²SCAN": 1.59, "PBEsol": 1.7, "RPBE": 1.38}, {"member": "Ti", "r²SCAN": 1.83, "PBEsol": 1.93, "RPBE": 1.57}, {"member": "V", "r²SCAN": 1.89, "PBEsol": 2.01, "RPBE": 1.63}, {"member": "Cr", "r²SCAN": 1.85, "PBEsol": 2.01, "RPBE": 1.62}, {"member": "Mn", "r²SCAN": 1.85, "PBEsol": 2.02, "RPBE": 1.62}, {"member": "Fe", "r²SCAN": 1.94, "PBEsol": 2.17, "RPBE": 1.76}, {"member": "Co", "r²SCAN": 1.99, "PBEsol": 2.36, "RPBE": 1.85}, {"member": "Ni", "r²SCAN": 2.24, "PBEsol": 2.35, "RPBE": 1.93}, {"member": "Cu's own atoms", "r²SCAN": 1.94, "PBEsol": 2.05, "RPBE": 1.66}, {"member": "Zn", "r²SCAN": 1.88, "PBEsol": 1.99, "RPBE": 1.61}, {"member": "Ga", "r²SCAN": 1.85, "PBEsol": 1.95, "RPBE": 1.58}, {"member": "Ge", "r²SCAN": 1.76, "PBEsol": 1.88, "RPBE": 1.51}, {"member": "As", "r²SCAN": 1.64, "PBEsol": 1.78, "RPBE": 1.42}, {"member": "Se", "r²SCAN": 1.56, "PBEsol": 1.72, "RPBE": 1.36}, {"member": "Br", "r²SCAN": 1.39, "PBEsol": 1.56, "RPBE": 1.19}, {"member": "Y", "r²SCAN": 1.18, "PBEsol": 1.3, "RPBE": 1.02}, {"member": "Zr", "r²SCAN": 1.5, "PBEsol": 1.62, "RPBE": 1.33}, {"member": "Nb", "r²SCAN": 1.73, "PBEsol": 1.85, "RPBE": 1.54}, {"member": "Mo", "r²SCAN": 1.95, "PBEsol": 2.13, "RPBE": 1.86}, {"member": "Ru", "r²SCAN": 2.32, "PBEsol": 2.49, "RPBE": 2.14}, {"member": "Rh", "r²SCAN": 2.31, "PBEsol": 2.42, "RPBE": 2.05}, {"member": "Pd", "r²SCAN": 2.01, "PBEsol": 2.14, "RPBE": 1.77}, {"member": "Ag", "r²SCAN": 1.78, "PBEsol": 1.9, "RPBE": 1.53}, {"member": "In", "r²SCAN": 1.67, "PBEsol": 1.77, "RPBE": 1.43}, {"member": "Sb", "r²SCAN": 1.6, "PBEsol": 1.71, "RPBE": 1.38}, {"member": "Te", "r²SCAN": 1.49, "PBEsol": 1.61, "RPBE": 1.29}, {"member": "La", "note": "For La in place of Cu, with one Cu vacancy, at the boundary: in this narrow cell it can travel through its periodic image, by a closed row of displaced atoms or by leaving a part of itself behind, which is no lone defect's route. Such forms, and the hops whose proposed paths do so, were set aside. ", "r²SCAN": 1.4, "PBEsol": 1.35, "RPBE": 1.17}, {"member": "Hf", "r²SCAN": 1.6, "PBEsol": 1.71, "RPBE": 1.41}, {"member": "Ta", "r²SCAN": 1.82, "PBEsol": 1.91, "RPBE": 1.71}, {"member": "W", "r²SCAN": 2.24, "PBEsol": 2.31, "RPBE": 2.08}, {"member": "Re", "r²SCAN": 2.49, "PBEsol": 2.58, "RPBE": 2.3}, {"member": "Ir", "r²SCAN": 2.56, "PBEsol": 2.64, "RPBE": 2.29}, {"member": "Pt", "r²SCAN": 2.23, "PBEsol": 2.35, "RPBE": 1.99}, {"member": "Au", "r²SCAN": 1.79, "PBEsol": 1.91, "RPBE": 1.55}, {"member": "Pb", "r²SCAN": 1.48, "PBEsol": 1.59, "RPBE": 1.27}, {"member": "Bi", "r²SCAN": 1.41, "PBEsol": 1.51, "RPBE": 1.21}], "agreement": {"PBEsol against r²SCAN": {"on_each_member's_sign": {"agree": 53, "disagree": 0}, "on_each_pair's_order": {"agree": 1251, "disagree": 0, "too_close_to_tell": 127}, "mean_difference": 0.112, "mean_absolute_difference_as_percent_of_the_mean_size": 6.9, "mean_absolute_difference_in_changes_between_members_as_percent_of_their_mean_size": 11.8}, "RPBE against r²SCAN": {"on_each_member's_sign": {"agree": 53, "disagree": 0}, "on_each_pair's_order": {"agree": 1232, "disagree": 4, "too_close_to_tell": 142}, "mean_difference": -0.201, "mean_absolute_difference_as_percent_of_the_mean_size": 12.1, "mean_absolute_difference_in_changes_between_members_as_percent_of_their_mean_size": 14.1}}}, {"quantity": "segregation energy of the lowest state, in eV (negative where it's bound)", "methods_and_checks": [{"for": ["H", "Li", "Be", "B", "C", "N", "O", "F", "Na", "Mg", "Al", "Si", "P", "S", "Cl", "Ar", "Ca", "Sc", "Ti", "V", "Ni", "Zn", "Ga", "Ge", "As", "Se", "Br", "Y", "Zr", "Nb", "Mo", "Ru", "Rh", "Pd", "Ag", "In", "Sb", "Te", "La", "Hf", "Ta", "W", "Re", "Ir", "Pt", "Au", "Pb", "Bi"], "about": "r²SCAN forms and saddles in the DFT code, from a learned potential's search, with the other methods as single points on those structures, scaled to their own lattices. They're at 0 K, with one defect in a small periodic cell. Each activation energy counts from the lowest state in its own cell, so a boundary that binds the mover can have a higher one than the crystal and still carry more. H, B, C, N and O were made to travel only as interstitials. This sort missed its lab check, of activation energies in metals. Differences between guests in one metal were off by 0.41 eV, or 148% of their measured size. Differences between metals' self-diffusion were off by 0.50 eV, or 54% of their measured size. Most guests' measurements are of the triple product, which includes segregation, and were compared with the route's top over the guest in the perfect crystal. The median of three of our higher-energy boundaries stood for a polycrystal. Each was taken in its easiest direction, though a real polycrystal needs the harder ones too."}, {"for": ["Cr", "Mn", "Fe", "Co"], "about": "r²SCAN forms and saddles in the DFT code, from a learned potential's search, with the other methods as single points on those structures, scaled to their own lattices. They're at 0 K, with one defect in a small periodic cell. Each activation energy counts from the lowest state in its own cell, so a boundary that binds the mover can have a higher one than the crystal and still carry more. H, B, C, N and O were made to travel only as interstitials. This sort missed its lab check, of activation energies in metals. Differences between guests in one metal were off by 0.41 eV, or 148% of their measured size. Differences between metals' self-diffusion were off by 0.50 eV, or 54% of their measured size. Most guests' measurements are of the triple product, which includes segregation, and were compared with the route's top over the guest in the perfect crystal. The median of three of our higher-energy boundaries stood for a polycrystal. Each was taken in its easiest direction, though a real polycrystal needs the harder ones too."}], "members": [{"member": "H", "RPBE": 0.0}, {"member": "Li"}, {"member": "Be"}, {"member": "B", "PBEsol": 0.0}, {"member": "C"}, {"member": "N", "RPBE": -0.08}, {"member": "O", "RPBE": -0.08}, {"member": "F", "r²SCAN": 0.0, "RPBE": 0.0}, {"member": "Na", "r²SCAN": 0.0, "PBEsol": 0.0, "RPBE": 0.0}, {"member": "Mg", "r²SCAN": 0.0, "PBEsol": 0.0, "RPBE": 0.0}, {"member": "Al", "r²SCAN": 0.0, "PBEsol": 0.0, "RPBE": 0.0}, {"member": "Si"}, {"member": "P"}, {"member": "S"}, {"member": "Cl", "PBEsol": 0.0}, {"member": "Ar"}, {"member": "Ca"}, {"member": "Sc"}, {"member": "Ti"}, {"member": "V", "PBEsol": 0.0}, {"member": "Cr"}, {"member": "Mn"}, {"member": "Fe", "r²SCAN": 0.0, "PBEsol": 0.0, "RPBE": 0.0}, {"member": "Co", "RPBE": 0.0}, {"member": "Ni", "r²SCAN": 0.0, "PBEsol": 0.0, "RPBE": 0.0}, {"member": "Zn", "r²SCAN": 0.0, "RPBE": 0.0}, {"member": "Ga", "r²SCAN": 0.0, "PBEsol": 0.0, "RPBE": 0.0}, {"member": "Ge", "RPBE": 0.0}, {"member": "As"}, {"member": "Se", "RPBE": 0.0}, {"member": "Br", "PBEsol": 0.0}, {"member": "Y"}, {"member": "Zr"}, {"member": "Nb"}, {"member": "Mo"}, {"member": "Ru"}, {"member": "Rh"}, {"member": "Pd", "RPBE": 0.0}, {"member": "Ag", "r²SCAN": 0.0, "PBEsol": 0.0, "RPBE": 0.0}, {"member": "In", "PBEsol": 0.0}, {"member": "Sb", "r²SCAN": 0.0, "PBEsol": 0.0}, {"member": "Te"}, {"member": "La", "note": "For La in place of Cu, with one Cu vacancy, at the boundary: in this narrow cell it can travel through its periodic image, by a closed row of displaced atoms or by leaving a part of itself behind, which is no lone defect's route. Such forms, and the hops whose proposed paths do so, were set aside. "}, {"member": "Hf"}, {"member": "Ta", "PBEsol": 0.0}, {"member": "W"}, {"member": "Re"}, {"member": "Ir"}, {"member": "Pt"}, {"member": "Au", "r²SCAN": 0.0, "PBEsol": 0.0, "RPBE": 0.0}, {"member": "Pb"}, {"member": "Bi"}]}, {"quantity": "activation energy in the easiest direction less the perfect crystal's, in eV", "methods_and_checks": [{"for": ["H", "Li", "Be", "B", "C", "N", "O", "F", "Na", "Mg", "Al", "Si", "P", "S", "Cl", "Ar", "Ca", "Sc", "Ti", "V", "Ni", "Cu's own atoms", "Zn", "Ga", "Ge", "As", "Se", "Br", "Y", "Zr", "Nb", "Mo", "Ru", "Rh", "Pd", "Ag", "In", "Sb", "Te", "La", "Hf", "Ta", "W", "Re", "Ir", "Pt", "Au", "Pb", "Bi"], "about": "r²SCAN forms and saddles in the DFT code, from a learned potential's search, with the other methods as single points on those structures, scaled to their own lattices. They're at 0 K, with one defect in a small periodic cell. Each activation energy counts from the lowest state in its own cell, so a boundary that binds the mover can have a higher one than the crystal and still carry more. H, B, C, N and O were made to travel only as interstitials. This sort missed its lab check, of activation energies in metals. Differences between guests in one metal were off by 0.41 eV, or 148% of their measured size. Differences between metals' self-diffusion were off by 0.50 eV, or 54% of their measured size. Most guests' measurements are of the triple product, which includes segregation, and were compared with the route's top over the guest in the perfect crystal. The median of three of our higher-energy boundaries stood for a polycrystal. Each was taken in its easiest direction, though a real polycrystal needs the harder ones too."}, {"for": ["Cr", "Mn", "Fe", "Co"], "about": "r²SCAN forms and saddles in the DFT code, from a learned potential's search, with the other methods as single points on those structures, scaled to their own lattices. They're at 0 K, with one defect in a small periodic cell. Each activation energy counts from the lowest state in its own cell, so a boundary that binds the mover can have a higher one than the crystal and still carry more. H, B, C, N and O were made to travel only as interstitials. This sort missed its lab check, of activation energies in metals. Differences between guests in one metal were off by 0.41 eV, or 148% of their measured size. Differences between metals' self-diffusion were off by 0.50 eV, or 54% of their measured size. Most guests' measurements are of the triple product, which includes segregation, and were compared with the route's top over the guest in the perfect crystal. The median of three of our higher-energy boundaries stood for a polycrystal. Each was taken in its easiest direction, though a real polycrystal needs the harder ones too."}], "members": [{"member": "H", "r²SCAN": 0.0, "PBEsol": 0.0, "RPBE": 0.0}, {"member": "Li"}, {"member": "Be"}, {"member": "B"}, {"member": "C", "RPBE": -0.16}, {"member": "N", "r²SCAN": 0.0}, {"member": "O"}, {"member": "F"}, {"member": "Na"}, {"member": "Mg"}, {"member": "Al"}, {"member": "Si"}, {"member": "P"}, {"member": "S", "r²SCAN": 0.0, "PBEsol": 0.0}, {"member": "Cl", "r²SCAN": -0.08}, {"member": "Ar", "PBEsol": -0.08}, {"member": "Ca"}, {"member": "Sc"}, {"member": "Ti"}, {"member": "V"}, {"member": "Cr"}, {"member": "Mn"}, {"member": "Fe", "RPBE": 0.0}, {"member": "Co", "PBEsol": 0.0}, {"member": "Ni"}, {"member": "Cu's own atoms"}, {"member": "Zn"}, {"member": "Ga"}, {"member": "Ge", "RPBE": 0.0}, {"member": "As", "r²SCAN": 0.0, "PBEsol": 0.0}, {"member": "Se"}, {"member": "Br"}, {"member": "Y", "r²SCAN": -0.13, "PBEsol": -0.12, "RPBE": -0.12}, {"member": "Zr"}, {"member": "Nb"}, {"member": "Mo"}, {"member": "Ru", "r²SCAN": -0.08}, {"member": "Rh"}, {"member": "Pd"}, {"member": "Ag"}, {"member": "In"}, {"member": "Sb"}, {"member": "Te"}, {"member": "La", "note": "For La in place of Cu, with one Cu vacancy, at the boundary: in this narrow cell it can travel through its periodic image, by a closed row of displaced atoms or by leaving a part of itself behind, which is no lone defect's route. Such forms, and the hops whose proposed paths do so, were set aside. "}, {"member": "Hf"}, {"member": "Ta"}, {"member": "W"}, {"member": "Re"}, {"member": "Ir", "r²SCAN": -0.08, "PBEsol": -0.08}, {"member": "Pt", "r²SCAN": -0.08, "PBEsol": -0.08}, {"member": "Au"}, {"member": "Pb"}, {"member": "Bi"}]}, {"quantity": "activation energy of that mover's dilute flux in the easiest direction less the perfect crystal's, in eV (with the segregation energy counted)", "methods_and_checks": [{"for": ["H", "Li", "Be", "B", "C", "N", "O", "F", "Na", "Mg", "Al", "Si", "P", "S", "Cl", "Ar", "Ca", "Sc", "Ti", "V", "Ni", "Zn", "Ga", "Ge", "As", "Se", "Br", "Y", "Zr", "Nb", "Mo", "Ru", "Rh", "Pd", "Ag", "In", "Sb", "Te", "La", "Hf", "Ta", "W", "Re", "Ir", "Pt", "Au", "Pb", "Bi"], "about": "r²SCAN forms and saddles in the DFT code, from a learned potential's search, with the other methods as single points on those structures, scaled to their own lattices. They're at 0 K, with one defect in a small periodic cell. Each activation energy counts from the lowest state in its own cell, so a boundary that binds the mover can have a higher one than the crystal and still carry more. H, B, C, N and O were made to travel only as interstitials. This sort missed its lab check, of activation energies in metals. Differences between guests in one metal were off by 0.41 eV, or 148% of their measured size. Differences between metals' self-diffusion were off by 0.50 eV, or 54% of their measured size. Most guests' measurements are of the triple product, which includes segregation, and were compared with the route's top over the guest in the perfect crystal. The median of three of our higher-energy boundaries stood for a polycrystal. Each was taken in its easiest direction, though a real polycrystal needs the harder ones too."}, {"for": ["Cr", "Mn", "Fe", "Co"], "about": "r²SCAN forms and saddles in the DFT code, from a learned potential's search, with the other methods as single points on those structures, scaled to their own lattices. They're at 0 K, with one defect in a small periodic cell. Each activation energy counts from the lowest state in its own cell, so a boundary that binds the mover can have a higher one than the crystal and still carry more. H, B, C, N and O were made to travel only as interstitials. This sort missed its lab check, of activation energies in metals. Differences between guests in one metal were off by 0.41 eV, or 148% of their measured size. Differences between metals' self-diffusion were off by 0.50 eV, or 54% of their measured size. Most guests' measurements are of the triple product, which includes segregation, and were compared with the route's top over the guest in the perfect crystal. The median of three of our higher-energy boundaries stood for a polycrystal. Each was taken in its easiest direction, though a real polycrystal needs the harder ones too."}], "members": [{"member": "H", "r²SCAN": 0.0, "RPBE": 0.0}, {"member": "Li"}, {"member": "Be"}, {"member": "B"}, {"member": "C"}, {"member": "N"}, {"member": "O"}, {"member": "F"}, {"member": "Na"}, {"member": "Mg"}, {"member": "Al"}, {"member": "Si"}, {"member": "P"}, {"member": "S"}, {"member": "Cl"}, {"member": "Ar"}, {"member": "Ca"}, {"member": "Sc", "PBEsol": 0.0, "RPBE": 0.0}, {"member": "Ti"}, {"member": "V", "r²SCAN": 0.0}, {"member": "Cr", "RPBE": 0.0}, {"member": "Mn"}, {"member": "Fe", "RPBE": 0.0}, {"member": "Co"}, {"member": "Ni"}, {"member": "Zn"}, {"member": "Ga"}, {"member": "Ge", "r²SCAN": 0.0}, {"member": "As"}, {"member": "Se"}, {"member": "Br"}, {"member": "Y"}, {"member": "Zr", "PBEsol": 0.0}, {"member": "Nb"}, {"member": "Mo"}, {"member": "Ru"}, {"member": "Rh"}, {"member": "Pd"}, {"member": "Ag"}, {"member": "In"}, {"member": "Sb"}, {"member": "Te"}, {"member": "La", "note": "For La in place of Cu, with one Cu vacancy, at the boundary: in this narrow cell it can travel through its periodic image, by a closed row of displaced atoms or by leaving a part of itself behind, which is no lone defect's route. Such forms, and the hops whose proposed paths do so, were set aside. "}, {"member": "Hf", "RPBE": 0.0}, {"member": "Ta", "r²SCAN": -0.08}, {"member": "W", "r²SCAN": -0.08, "RPBE": -0.08}, {"member": "Re", "PBEsol": -0.08}, {"member": "Ir"}, {"member": "Pt"}, {"member": "Au", "r²SCAN": 0.0}, {"member": "Pb"}, {"member": "Bi"}]}]}